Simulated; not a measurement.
{"property": "nucleation of a metal on a surface: a small cluster", "metal": "Ta", "atoms": 2, "substrate": "monolayer 1T-PtSe₂", "series": ["Ta clusters on monolayer 1T-PtSe₂, by the number of atoms", "Clusters of 2 atoms on monolayer 1T-PtSe₂, by the metal", "Clusters of 2 Ta atoms, by the substrate"], "slab": "It's one free-standing layer. Its cell has 48 atoms.", "method": "Plane-wave PAW DFT, with a dipole correction, a 2×2 k-mesh and 0.03 eV of Gaussian smearing, from which the energies are extrapolated to none. r²SCAN+rVV10 (cutoff 570 eV) chose the structures. PBEsol (420 eV) and rev-vdW-DF2 (420 eV) relaxed those again wherever they give a value, with no wider search. Each of these has its own lattice constant. HSE06+D3(BJ) (420 eV) gives single points on r²SCAN+rVV10's structures. In the DFT code each final energy had a search for lower electronic states with collinear spins, which doesn't try every magnetic order. There is no spin–orbit, zero-point or thermal term, and no vibrations were calculated. The free atom is in each method's lowest state, which needn't be the real atom's.", "search": "The learned potentials PET-MAD-S v1.6.0 and PET-OMat-S v1.0.0 (with D3) and a third one relaxed 486 random, grown and altered starts, some of them as deep as the lone adatom, and any that split or came within 4.3 Å of its periodic image was dropped. r²SCAN+rVV10 at 450 eV on a 1×1 k-mesh shifted off Γ began to relax 12 of their low structures, and went on with 1, of which 1 had the full settings. A potential also chose some of the relaxations' steps, but every structure here ends on DFT's own forces (at most 0.06 eV/Å, or 0.08 in the other relaxed methods). HSE06+D3(BJ)'s values for the lone adatom are from another structure, which another search had chosen, and which is 0.12 eV lower in that method. PBEsol's values for the lone adatom are from another structure, which another search had chosen, and which is 0.04 eV lower in that method. The lone adatom was relaxed from a structure that another search had found.", "definitions": "On the learned potentials most of this metal's clusters break bonds of this surface, so flat and heaped ones aren't compared. The energies are of the lowest structure that was met by relaxing clusters onto the surface, and include any reaction, so the binding against free atoms is only a lower bound. A positive binding is a gain.", "known_errors": "This method missed our own marks against measurements. In r²SCAN+rVV10, dimers' binding on metals had a median error of 47% (0.09 eV; always guessing the measured median gives 34%), too strong in 6 of 14, with the right sign in 10 of 11 changes over 0.1 eV. Lone atoms' binding, nearly all on metals, had a median error of 26% (0.53 eV; always guessing the measured median gives 15%), too strong in 21 of 26, with the right sign in 48 of 62 changes over 0.1 eV. Whether the flat cluster of six is the lower gave the observed wetting in 50 of 59 pairs, and wrongly said 'wets' in 9 and 'does not wet' in 0, while guessing that metals alone are wetted gets 50. No nitride, silica or passivated face was among these. A search of twice the effort from another seed, on 5 random pairs of this sort, ended over 0.1 eV lower for 3 of 10 structures and as much higher for 1 (by at most 0.6 eV, or 4% of that one's binding against free atoms).", "doubts": ["Some of these results are doubtful; see the notes after them."], "energies_eV": {"binding per atom, against lone adatoms": {"r²SCAN+rVV10": 0.47, "PBEsol": 0.55, "rev-vdW-DF2": 0.43, "HSE06+D3(BJ)": 0.58}, "energy per atom over the bulk metal": {"r²SCAN+rVV10": 0.34, "PBEsol": 0.5, "rev-vdW-DF2": 0.36}, "binding per atom, against free atoms": {"r²SCAN+rVV10": 7.97, "PBEsol": 8.43, "rev-vdW-DF2": 7.9, "HSE06+D3(BJ)": 7.95}}, "agreement_on_the_sign": {"binding per atom, against lone adatoms": "all 4 methods agree"}, "structures_in_r²SCAN+rVV10": {"surface_cell_ang": [[14.74, 0.0], [7.37, 12.76]], "lowest": {"shape": "a line", "distances_between_neighbours_ang": [2.77], "each_atom's_nearest_in_the_slab_ang": ["Se 2.47, Se 2.54, Se 2.55, Se 2.82, Pt 2.83", "Se 2.42, Se 2.46, Pt 2.54, Se 2.61, Pt 2.68, Se 2.70"], "heights_over_the_clean_slab's_highest_atom_but_H_ang": [-1.14, 0.24], "slab_bonds_parted": {"Pt–Se": 8}, "largest_move_of_a_slab_atom_but_H_ang": 2.72, "bader_charge_e": 3.33, "atoms'_Hirshfeld_moments_muB": [0.0, 0.0], "moment_of_the_cell_muB": 0.0, "highest_filled_and_lowest_empty_level_on_the_mesh_from_the_vacuum_eV": [-5.21, -4.91], "binding_within_the_cluster_lifted_off_and_frozen_eV": 2.47, "binding_of_that_frozen_cluster_to_the_slab_eV": 13.46, "distance_to_its_periodic_image_ang": 12.7, "atoms_from_its_middle_ang": ["Ta 0.13 -1.20 -0.69", "Ta -0.13 1.20 0.69"], "nearest_slab_atoms_ang": ["Se 1.08 0.89 2.77", "Se -1.96 -0.40 1.06", "Se 0.15 -3.18 0.78", "Se -1.80 -1.76 -2.25", "Pt 2.20 0.18 0.65", "Se 1.90 -1.78 -2.42", "Se 0.06 3.79 0.47", "Pt -1.76 2.64 -0.88", "Se 0.04 1.30 -2.00", "Pt 1.96 2.50 -0.85", "Pt 1.91 -3.85 -0.93", "Pt -1.73 -3.88 -0.87"]}}, "states_in_HSE06+D3(BJ)": {"lowest": {"moment_of_the_cell_muB": 0.0, "highest_filled_and_lowest_empty_level_on_the_mesh_from_the_vacuum_eV": [-5.42, -4.76]}, "clean slab": {"band_edges_from_the_vacuum_on_a_3x3_mesh_through_Gamma_eV": [-6.08, -4.12]}}, "lone_adatom": {"binding_against_the_free_atom_eV": {"r²SCAN+rVV10": 7.5, "PBEsol": 7.88, "rev-vdW-DF2": 7.47, "HSE06+D3(BJ)": 7.37}, "in_r²SCAN+rVV10": {"each_atom's_nearest_in_the_slab_ang": ["Se 2.29, Pt 2.48, Pt 2.48, Pt 2.48"], "heights_over_the_clean_slab's_highest_atom_but_H_ang": [-0.23], "slab_bonds_parted": {"Pt–Se": 3}, "largest_move_of_a_slab_atom_but_H_ang": 2.06, "bader_charge_e": 1.81, "atoms'_Hirshfeld_moments_muB": [0.1], "moment_of_the_cell_muB": 1.0, "work_function_eV": 5.79}}, "free_atom's_unpaired_electrons": {"r²SCAN+rVV10": 3.0, "PBEsol": 3.0, "rev-vdW-DF2": 3.0, "HSE06+D3(BJ)": 3.0}, "bulk_metal_cohesive_energy_eV": {"r²SCAN+rVV10": 8.3, "PBEsol": 8.93, "rev-vdW-DF2": 8.26}, "clean_slab_in_r²SCAN+rVV10": {"band_edges_from_the_vacuum_on_a_3x3_mesh_through_Gamma_eV": [-5.95, -4.36]}, "notes_on_the_results": {"doubts": ["An atom of the lowest cluster lies 1.1 Å below the slab's highest atom but H, and so in the surface or a hollow of it.", "On the learned potentials, bonds of the slab parted under 51% of the clusters of four that were let down on it. Such structures are many, so a lower one may well have been missed, for the lone adatom too."]}, "run_times": ["relaxations with a learned potential, and not DFT, 3 runs (49 to 50 atoms): 10 to 22 s each on one shared H100.", "search for a cluster's structures on the learned potential PET-MAD-S v1.6.0, 2 runs (49 to 50 atoms): 168 to 270 s each on 8 vCPUs (AMD EPYC).", "search for a cluster's structures on the learned potential PET-OMat-S v1.0.0, 2 runs (49 to 50 atoms): 192 to 484 s each on 8 vCPUs (AMD EPYC).", "r²SCAN+rVV10 points of a first look at a cluster, in the DFT code, 12 runs (49 to 50 atoms): 208 to 891 s each on 8 vCPUs (AMD EPYC, AMD EPYC 9755, Intel Xeon).", "r²SCAN+rVV10 points of a first look at a cluster (first steps chosen on PET-MAD-S v1.6.0, corrected to them), in the DFT code, 2 runs (49 to 50 atoms): 281 to 531 s each on 8 vCPUs (AMD EPYC 9755, Intel Xeon).", "r²SCAN+rVV10 points of a first look at a cluster (first steps chosen on PET-OMat-S v1.0.0, corrected to them), in the DFT code, 2 runs (49 to 50 atoms): 292 to 309 s each on 8 vCPUs (AMD EPYC 9755, Intel Xeon).", "r²SCAN+rVV10 points that relax a cluster (first steps chosen on PET-OMat-S v1.0.0, corrected to them), in the DFT code, 2 runs (49 to 50 atoms): 94 to 773 s each on 8 vCPUs (AMD EPYC 9755, Intel Xeon).", "r²SCAN+rVV10 points that relax a cluster, with the search for lower states (first steps chosen on PET-OMat-S v1.0.0, corrected to them), in the DFT code, 2 runs (49 to 50 atoms): 384 to 757 s each on 16 vCPUs (AMD EPYC).", "search for a cluster's structures at the lone adatom's depth, on the learned potential PET-MAD-S v1.6.0 (50 atoms): 137 s on 16 vCPUs (Intel Xeon).", "search for a cluster's structures at the lone adatom's depth, on the learned potential PET-OMat-S v1.0.0 (50 atoms): 77 s on 16 vCPUs (AMD EPYC).", "r²SCAN+rVV10 points of a first look at a cluster (first steps chosen on PET-MAD-S v1.6.0, corrected to them), in the DFT code, 2 runs (50 atoms): 26 to 27 s each on one H100.", "r²SCAN+rVV10 points of a first look at a cluster (first steps chosen on PET-OMat-S v1.0.0, corrected to them), in the DFT code, 2 runs (50 atoms): 21 to 28 s each on one H100.", "PBEsol points that relax a cluster, with the search for lower states (first steps chosen on PET-OMat-S v1.0.0, corrected to them), in the DFT code (50 atoms): 182 s on 16 vCPUs (AMD EPYC).", "rev-vdW-DF2 points that relax a cluster, with the search for lower states (first steps chosen on PET-OMat-S v1.0.0, corrected to them), in the DFT code (50 atoms): 306 s on 16 vCPUs (Intel Xeon).", "HSE06+D3(BJ) single point of a cluster on its slab, with the search for lower states, in the DFT code, 2 runs (49 to 50 atoms): 56 to 71 s each on one H100.", "r²SCAN+rVV10 single points of a cluster lifted off its slab, with the search for lower states, in the DFT code (2 atoms): 329 s on 8 vCPUs (Intel Xeon).", "r²SCAN+rVV10 scan of a sheet's lattice constant in the DFT code (3 atoms): 21 s on 8 vCPUs (AMD EPYC).", "r²SCAN+rVV10 relaxation of a clean slab (48 atoms): 205 s on 16 vCPUs (AMD EPYC).", "test of whether clusters break a slab's bonds, on the learned potential PET-MAD-S v1.6.0 (52 atoms): 83 s on 4 vCPUs (Intel Xeon).", "test of whether clusters break a slab's bonds, on the learned potential PET-OMat-S v1.0.0 (52 atoms): 106 s on 4 vCPUs (Intel Xeon).", "drawing of a cluster's random starts, 5 runs (49 to 51 atoms): 3 to 4 s each on 4 vCPUs (AMD EPYC, Intel Xeon).", "r²SCAN+rVV10 points that relax a cluster (first steps chosen on PET-MAD-S v1.6.0, corrected to them), in the DFT code (49 atoms): 130 s on 8 vCPUs (AMD EPYC 9755).", "r²SCAN+rVV10 points that relax a cluster, with the search for lower states (first steps chosen on PET-MAD-S v1.6.0, corrected to them), in the DFT code (49 atoms): 540 s on 16 vCPUs (AMD EPYC).", "PBEsol scan of a sheet's lattice constant in the DFT code (3 atoms): 13 s on 8 vCPUs (AMD EPYC).", "PBEsol relaxation of a clean slab, 2 runs (48 atoms): 14 to 170 s each on 16 vCPUs (AMD EPYC, Intel Xeon).", "PBEsol points that relax a cluster, with the search for lower states (first steps chosen on PET-MAD-S v1.6.0, corrected to them), in the DFT code (49 atoms): 134 s on 16 vCPUs (AMD EPYC).", "rev-vdW-DF2 scan of a sheet's lattice constant in the DFT code (3 atoms): 20 s on 8 vCPUs (AMD EPYC).", "rev-vdW-DF2 relaxation of a clean slab, 2 runs (48 atoms): 17 to 191 s each on 16 vCPUs (AMD EPYC, Intel Xeon).", "rev-vdW-DF2 points that relax a cluster, with the search for lower states (first steps chosen on PET-MAD-S v1.6.0, corrected to them), in the DFT code (49 atoms): 240 s on 16 vCPUs (Intel Xeon 6975P-C).", "HSE06+D3(BJ) single point of a cluster on its slab, with the search for lower states, in the DFT code (49 atoms): 2,185 s on 32 vCPUs (AMD EPYC 9755).", "r²SCAN+rVV10 points that relax a cluster, with the search for lower states, in the DFT code (49 atoms): 40 s on one H100.", "PBEsol points that relax a cluster, with the search for lower states, in the DFT code (49 atoms): 25 s on one H100.", "rev-vdW-DF2 points that relax a cluster, with the search for lower states, in the DFT code (49 atoms): 20 s on one H100.", "r²SCAN+rVV10 single point of a clean slab, with the search for lower states, in the DFT code (48 atoms): 186 s on 16 vCPUs (AMD EPYC).", "r²SCAN+rVV10 states of a free atom in the DFT code (1 atoms): 64 s on 8 vCPUs (AMD EPYC).", "r²SCAN+rVV10 relaxation of a bulk metal in the DFT code (1 atoms): 18 s on 8 vCPUs (AMD EPYC).", "r²SCAN+rVV10 single point of a clean slab, for its band edges, in the DFT code (48 atoms): 9 s on one H200.", "PBEsol single point of a clean slab, with the search for lower states, in the DFT code (48 atoms): 60 s on 16 vCPUs (AMD EPYC).", "PBEsol states of a free atom in the DFT code (1 atoms): 16 s on 8 vCPUs (AMD EPYC).", "PBEsol relaxation of a bulk metal in the DFT code (1 atoms): 8 s on 8 vCPUs (AMD EPYC).", "rev-vdW-DF2 single point of a clean slab, with the search for lower states, in the DFT code (48 atoms): 66 s on 16 vCPUs (AMD EPYC).", "rev-vdW-DF2 states of a free atom in the DFT code (1 atoms): 31 s on 8 vCPUs (AMD EPYC).", "rev-vdW-DF2 relaxation of a bulk metal in the DFT code (1 atoms): 11 s on 8 vCPUs (AMD EPYC).", "HSE06+D3(BJ) single point of a clean slab, with the search for lower states, in the DFT code (48 atoms): 43 s on one H200.", "HSE06+D3(BJ) states of a free atom in the DFT code (1 atoms): 51 s on 8 vCPUs (AMD EPYC).", "HSE06+D3(BJ) single point of a clean slab, for its band edges, in the DFT code (48 atoms): 16 s on one H200."]}